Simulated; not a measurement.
{"title": "Electromigration through the bulk of W5Si3: activation energies and diffusion coefficients", "crystal": {"formula": "W5Si3", "structure": "W5Si3 type", "space group": "I4/mcm (140)", "r²SCAN conventional cell's edges in Å, and its angles": [9.618, 9.618, 4.94, 90.0, 90.0, 90.0]}, "method": "Plane-wave PAW DFT in our DFT code, in a periodic cell of 128 sites, at the perfect crystal's lattice at 0 K, with no spin–orbit coupling or zero-point energy. The learned potential PET-MAD proposed the starting structures, and gives none of the values. Structures and vibrations are r²SCAN's, without spin, with 0.25 eV of Gaussian smearing and k-points about 0.23 Å⁻¹ apart. Energies are single points on an interpolated mesh that is three times as fine, extrapolated from 0.15 eV of smearing to none, each with a search for lower electronic and magnetic states at 0.33 Å⁻¹. PBEsol and RPBE take those structures, scaled to their own volumes of the crystal. The smooth cutoff's middle is 360 eV in r²SCAN and 360 eV in the others. Each energy is corrected to zero pressure, by r²SCAN's stress and bulk modulus. Saddles are from climbing-image elastic bands, and each carrier counts only the lowest routes that were found.", "lab_check": "This method missed its lab check. The main method differed from the measured values of 12 energies of vacancies' formation and migration by 12% on average; 5 elements' activation energies of self-diffusion by 3% on average; 5 elements' diffusion coefficients at high temperatures by a factor of 6.9 on average (all too low); 7 tracers' activation energies in compounds by 27% on average (5 too high); and 4 tracers' diffusion coefficients in compounds by a factor of 110 on average (all too low). Those are in Al, Co, Cu, Mo, MoSi2, Ni2Si, Ni3Al, NiAl, TiAl and W, and we found no firm value for Ru, Rh or Ir. Only the compounds' tracers were outside our limits. Compounds were taken as exactly stoichiometric, though a slight excess of one element can move their energies by more than these misses.", "our_tests": "In r²SCAN, in five or six crystals of high symmetry, cells of over twice the size moved 24 single defects' formation energies by 2% on average (0.13 eV at most), and 10 vacancies' barriers by 2% (0.08 eV). One of those cells' 9 searches for an interstitial missed its lowest form, by 0.2 eV. Denser k-points moved such energies by under 1% on average, and prefactors by up to threefold. A second search, on another potential, repeated 20 of 20 defects' barriers, and VASP's single points differed on 13 by under 1% on average (0.04 eV at most). A search can still miss a lower form or route. ", "about": "A current moves atoms by biasing their diffusion, and this gives that diffusion through the bulk, from the listed carriers alone. Their walks' count of parallel paths can be threefold off. A narrow line's surfaces and boundaries are usually faster. An activation energy is the slope of an Arrhenius plot at 300 °C, and includes the carrier's formation. An element's D is its drift speed under a unit force on its atoms, times kT. It counts only net transport. Cycles that swap like atoms add nothing to it, so a tracer can diffuse many times faster, with a lower activation energy. The faster element's drift first changes the composition, while a void needs whole formula units to leave, whose D is that with the composition kept. The divacancy has one vacancy of each element, and an antisite's vacancy is on the sites that the antisite has joined. Defects are dilute and in equilibrium, which a real film may be far from at 400 °C or less. All methods take their entropies from r²SCAN's classical harmonic vibrations, with any under 1.0 THz raised to that, and with an even thermal expansion to first order. Electrons' and spins' entropies are left out. A compound's formation energies are effective ones: the slope of the Arrhenius plot of a defect's number at 300 °C, at a fixed composition, which is about zero for the defect that holds an excess. An excess of either element is held in solution, though a real crystal may shed it as another phase. The temperatures stand for a working chip, an accelerated test and the hottest step in making its wiring, at zero pressure. The current's force isn't calculated here.", "carriers that rest as other defects, in r²SCAN": {"W interstitial": "W on Si's site and Si interstitial"}, "by composition": {"stoichiometric": {"in the basal plane": {"each carrier's activation energy at its limiting saddle, eV": {"Si vacancy": {"r²SCAN": 6.57, "PBEsol": 6.63, "RPBE": 5.91}, "W vacancy": {"r²SCAN": 5.02, "PBEsol": 5.11, "RPBE": 4.59}, "Si antisite with a vacancy": {"r²SCAN": 6.69, "PBEsol": 6.38, "RPBE": 6.04}, "W antisite with a vacancy": {"r²SCAN": 6.59, "PBEsol": 6.75, "RPBE": 5.8}, "Si interstitial": {"r²SCAN": 6.88, "PBEsol": 6.58, "RPBE": 6.28}, "W interstitial": {"r²SCAN": 7.28, "PBEsol": 7.06, "RPBE": 6.67}}, "Si": {"set mainly, in r²SCAN at 300 °C, by the": "Si antisite with a vacancy", "activation energy, eV": {"r²SCAN": 6.72, "PBEsol": 6.41, "RPBE": 6.03, "spread": "0.69 eV, or 11% of their mean size"}, "r²SCAN prefactor, cm²/s": 1000.0, "r²SCAN activation volume, in atoms' volumes": 0.87, "log10 of D, in cm²/s": {"100 °C": {"r²SCAN": -87.6, "PBEsol": -83.5, "RPBE": -78.5, "spread": 9.1}, "300 °C": {"r²SCAN": -56.1, "PBEsol": -53.3, "RPBE": -50.3, "spread": 5.8}, "400 °C": {"r²SCAN": -47.3, "PBEsol": -45.0, "RPBE": -42.4, "spread": 4.9}}}, "W": {"set mainly, in r²SCAN at 300 °C, by the": "W vacancy", "activation energy, eV": {"r²SCAN": 5.02, "PBEsol": 5.11, "RPBE": 4.59, "spread": "0.52 eV, or 11% of their mean size"}, "r²SCAN prefactor, cm²/s": 0.8, "r²SCAN activation volume, in atoms' volumes": 1.2, "log10 of D, in cm²/s": {"100 °C": {"r²SCAN": -67.9, "PBEsol": -69.1, "RPBE": -62.1, "spread": 7.0}, "300 °C": {"r²SCAN": -44.3, "PBEsol": -45.0, "RPBE": -40.5, "spread": 4.5}, "400 °C": {"r²SCAN": -37.7, "PBEsol": -38.4, "RPBE": -34.5, "spread": 3.9}}}, "whole formula units": {"set mainly, in r²SCAN at 300 °C, by the": "Si antisite with a vacancy", "activation energy, eV": {"r²SCAN": 6.72, "PBEsol": 6.41, "RPBE": 6.03, "spread": "0.69 eV, or 11% of their mean size"}, "r²SCAN prefactor, cm²/s": 3000.0, "r²SCAN activation volume, in atoms' volumes": 0.87, "log10 of D, in cm²/s": {"100 °C": {"r²SCAN": -87.2, "PBEsol": -83.1, "RPBE": -78.0, "spread": 9.2}, "300 °C": {"r²SCAN": -55.6, "PBEsol": -52.9, "RPBE": -49.8, "spread": 5.8}, "400 °C": {"r²SCAN": -46.8, "PBEsol": -44.5, "RPBE": -42.0, "spread": 4.8}}}}, "along c": {"each carrier's activation energy at its limiting saddle, eV": {"Si vacancy": {"r²SCAN": 1.99, "PBEsol": 2.03, "RPBE": 1.62}, "W vacancy": {"r²SCAN": 3.5, "PBEsol": 3.38, "RPBE": 3.08}, "Si antisite with a vacancy": {"r²SCAN": 5.95, "PBEsol": 5.49, "RPBE": 5.27}, "W antisite with a vacancy": {"r²SCAN": 4.78, "PBEsol": 4.98, "RPBE": 4.18}, "Si interstitial": {"r²SCAN": 5.53, "PBEsol": 5.29, "RPBE": 5.18}, "W interstitial": {"r²SCAN": 7.65, "PBEsol": 7.45, "RPBE": 6.93}}, "Si": {"set mainly, in r²SCAN at 300 °C, by the": "Si vacancy", "activation energy, eV": {"r²SCAN": 1.99, "PBEsol": 2.03, "RPBE": 1.62, "spread": "0.41 eV, or 22% of their mean size"}, "r²SCAN prefactor, cm²/s": 0.0006, "r²SCAN activation volume, in atoms' volumes": 0.86, "log10 of D, in cm²/s": {"100 °C": {"r²SCAN": -30.0, "PBEsol": -30.6, "RPBE": -25.1, "spread": 5.5}, "300 °C": {"r²SCAN": -20.7, "PBEsol": -21.1, "RPBE": -17.5, "spread": 3.6}, "400 °C": {"r²SCAN": -18.1, "PBEsol": -18.4, "RPBE": -15.4, "spread": 3.0}}}, "W": {"set mainly, in r²SCAN at 300 °C, by the": "W vacancy", "activation energy, eV": {"r²SCAN": 3.5, "PBEsol": 3.38, "RPBE": 3.08, "spread": "0.42 eV, or 13% of their mean size"}, "r²SCAN prefactor, cm²/s": 0.07, "r²SCAN activation volume, in atoms' volumes": 0.45, "log10 of D, in cm²/s": {"100 °C": {"r²SCAN": -48.4, "PBEsol": -46.8, "RPBE": -42.7, "spread": 5.7}, "300 °C": {"r²SCAN": -31.9, "PBEsol": -30.9, "RPBE": -28.2, "spread": 3.7}, "400 °C": {"r²SCAN": -27.4, "PBEsol": -26.5, "RPBE": -24.2, "spread": 3.2}}}, "whole formula units": {"set mainly, in r²SCAN at 300 °C, by the": "W vacancy", "activation energy, eV": {"r²SCAN": 3.5, "PBEsol": 3.38, "RPBE": 3.08, "spread": "0.42 eV, or 13% of their mean size"}, "r²SCAN prefactor, cm²/s": 0.1, "r²SCAN activation volume, in atoms' volumes": 0.45, "log10 of D, in cm²/s": {"100 °C": {"r²SCAN": -48.2, "PBEsol": -46.6, "RPBE": -42.5, "spread": 5.7}, "300 °C": {"r²SCAN": -31.7, "PBEsol": -30.7, "RPBE": -28.0, "spread": 3.7}, "400 °C": {"r²SCAN": -27.2, "PBEsol": -26.3, "RPBE": -24.0, "spread": 3.2}}}}}, "0.2 at.% more Si": {"in the basal plane": {"each carrier's activation energy at its limiting saddle, eV": {"Si vacancy": {"r²SCAN": 7.4, "PBEsol": 7.57, "RPBE": 6.5}, "W vacancy": {"r²SCAN": 4.52, "PBEsol": 4.54, "RPBE": 4.23}, "Si antisite with a vacancy": {"r²SCAN": 4.86, "PBEsol": 4.31, "RPBE": 4.73}, "W antisite with a vacancy": {"r²SCAN": 8.75, "PBEsol": 9.21, "RPBE": 7.35}, "Si interstitial": {"r²SCAN": 6.05, "PBEsol": 5.63, "RPBE": 5.68}, "W interstitial": {"r²SCAN": 7.78, "PBEsol": 7.62, "RPBE": 7.03}}, "Si": {"set mainly, in r²SCAN at 300 °C, by the": "Si antisite with a vacancy", "activation energy, eV": {"r²SCAN": 4.86, "PBEsol": 4.3, "RPBE": 4.73, "spread": "0.56 eV, or 12% of their mean size"}, "r²SCAN prefactor, cm²/s": 0.003, "r²SCAN activation volume, in atoms' volumes": -0.7, "log10 of D, in cm²/s": {"100 °C": {"r²SCAN": -68.2, "PBEsol": -62.8, "RPBE": -66.2, "spread": 5.4}, "300 °C": {"r²SCAN": -45.2, "PBEsol": -42.6, "RPBE": -43.9, "spread": 2.6}, "400 °C": {"r²SCAN": -38.9, "PBEsol": -36.9, "RPBE": -37.8, "spread": 2.0}}}, "W": {"set mainly, in r²SCAN at 300 °C, by the": "W vacancy", "activation energy, eV": {"r²SCAN": 4.52, "PBEsol": 4.43, "RPBE": 4.23, "spread": "0.29 eV, or 7% of their mean size"}, "r²SCAN prefactor, cm²/s": 0.03, "r²SCAN activation volume, in atoms' volumes": 0.76, "log10 of D, in cm²/s": {"100 °C": {"r²SCAN": -62.6, "PBEsol": -62.4, "RPBE": -58.7, "spread": 3.9}, "300 °C": {"r²SCAN": -41.3, "PBEsol": -41.8, "RPBE": -38.7, "spread": 3.1}, "400 °C": {"r²SCAN": -35.4, "PBEsol": -36.0, "RPBE": -33.2, "spread": 2.8}}}, "whole formula units": {"set mainly, in r²SCAN at 300 °C, by the": "Si antisite with a vacancy", "activation energy, eV": {"r²SCAN": 4.86, "PBEsol": 4.48, "RPBE": 4.73, "spread": "0.38 eV, or 8% of their mean size"}, "r²SCAN prefactor, cm²/s": 0.008, "r²SCAN activation volume, in atoms' volumes": -0.7, "log10 of D, in cm²/s": {"100 °C": {"r²SCAN": -67.8, "PBEsol": -64.0, "RPBE": -65.8, "spread": 3.8}, "300 °C": {"r²SCAN": -44.8, "PBEsol": -42.7, "RPBE": -43.5, "spread": 2.1}, "400 °C": {"r²SCAN": -38.5, "PBEsol": -36.9, "RPBE": -37.3, "spread": 1.6}}}}, "along c": {"each carrier's activation energy at its limiting saddle, eV": {"Si vacancy": {"r²SCAN": 2.82, "PBEsol": 2.98, "RPBE": 2.22}, "W vacancy": {"r²SCAN": 3.0, "PBEsol": 2.81, "RPBE": 2.72}, "Si antisite with a vacancy": {"r²SCAN": 4.12, "PBEsol": 3.42, "RPBE": 3.96}, "W antisite with a vacancy": {"r²SCAN": 6.95, "PBEsol": 7.44, "RPBE": 5.72}, "Si interstitial": {"r²SCAN": 4.7, "PBEsol": 4.34, "RPBE": 4.58}, "W interstitial": {"r²SCAN": 8.15, "PBEsol": 8.02, "RPBE": 7.29}}, "Si": {"set mainly, in r²SCAN at 300 °C, by the": "Si vacancy", "activation energy, eV": {"r²SCAN": 2.82, "PBEsol": 2.98, "RPBE": 2.22, "spread": "0.76 eV, or 28% of their mean size"}, "r²SCAN prefactor, cm²/s": 0.2, "r²SCAN activation volume, in atoms' volumes": 1.6, "log10 of D, in cm²/s": {"100 °C": {"r²SCAN": -38.9, "PBEsol": -40.0, "RPBE": -30.9, "spread": 9.1}, "300 °C": {"r²SCAN": -25.6, "PBEsol": -26.0, "RPBE": -20.4, "spread": 5.6}, "400 °C": {"r²SCAN": -21.9, "PBEsol": -22.1, "RPBE": -17.5, "spread": 4.6}}}, "W": {"set mainly, in r²SCAN at 300 °C, by the": "W vacancy", "activation energy, eV": {"r²SCAN": 3.0, "PBEsol": 2.81, "RPBE": 2.72, "spread": "0.28 eV, or 10% of their mean size"}, "r²SCAN prefactor, cm²/s": 0.003, "r²SCAN activation volume, in atoms' volumes": 0.01, "log10 of D, in cm²/s": {"100 °C": {"r²SCAN": -43.1, "PBEsol": -41.2, "RPBE": -39.3, "spread": 3.8}, "300 °C": {"r²SCAN": -29.0, "PBEsol": -27.9, "RPBE": -26.5, "spread": 2.5}, "400 °C": {"r²SCAN": -25.1, "PBEsol": -24.3, "RPBE": -22.9, "spread": 2.2}}}, "whole formula units": {"set mainly, in r²SCAN at 300 °C, by the": "W vacancy", "activation energy, eV": {"r²SCAN": 3.0, "PBEsol": 2.82, "RPBE": 2.72, "spread": "0.28 eV, or 10% of their mean size"}, "r²SCAN prefactor, cm²/s": 0.004, "r²SCAN activation volume, in atoms' volumes": 0.01, "log10 of D, in cm²/s": {"100 °C": {"r²SCAN": -42.9, "PBEsol": -41.0, "RPBE": -39.1, "spread": 3.8}, "300 °C": {"r²SCAN": -28.8, "PBEsol": -27.7, "RPBE": -26.3, "spread": 2.5}, "400 °C": {"r²SCAN": -24.9, "PBEsol": -24.1, "RPBE": -22.7, "spread": 2.2}}}}}, "0.2 at.% more W": {"in the basal plane": {"each carrier's activation energy at its limiting saddle, eV": {"Si vacancy": {"r²SCAN": 6.26, "PBEsol": 6.26, "RPBE": 5.69}, "W vacancy": {"r²SCAN": 5.21, "PBEsol": 5.33, "RPBE": 4.72}, "Si antisite with a vacancy": {"r²SCAN": 7.38, "PBEsol": 7.18, "RPBE": 6.52}, "W antisite with a vacancy": {"r²SCAN": 5.78, "PBEsol": 5.8, "RPBE": 5.23}, "Si interstitial": {"r²SCAN": 7.19, "PBEsol": 6.94, "RPBE": 6.5}, "W interstitial": {"r²SCAN": 7.09, "PBEsol": 6.84, "RPBE": 6.54}}, "Si": {"set mainly, in r²SCAN at 300 °C, by the": "W antisite with a vacancy", "activation energy, eV": {"r²SCAN": 5.78, "PBEsol": 5.81, "RPBE": 5.23, "spread": "0.58 eV, or 10% of their mean size"}, "r²SCAN prefactor, cm²/s": 0.002, "r²SCAN activation volume, in atoms' volumes": 1.23, "log10 of D, in cm²/s": {"100 °C": {"r²SCAN": -80.8, "PBEsol": -81.1, "RPBE": -73.2, "spread": 7.9}, "300 °C": {"r²SCAN": -53.5, "PBEsol": -53.7, "RPBE": -48.6, "spread": 5.1}, "400 °C": {"r²SCAN": -46.0, "PBEsol": -46.1, "RPBE": -41.8, "spread": 4.3}}}, "W": {"set mainly, in r²SCAN at 300 °C, by the": "W vacancy", "activation energy, eV": {"r²SCAN": 5.21, "PBEsol": 5.33, "RPBE": 4.72, "spread": "0.60 eV, or 12% of their mean size"}, "r²SCAN prefactor, cm²/s": 3.0, "r²SCAN activation volume, in atoms' volumes": 1.37, "log10 of D, in cm²/s": {"100 °C": {"r²SCAN": -69.9, "PBEsol": -71.6, "RPBE": -63.4, "spread": 8.2}, "300 °C": {"r²SCAN": -45.4, "PBEsol": -46.4, "RPBE": -41.1, "spread": 5.3}, "400 °C": {"r²SCAN": -38.6, "PBEsol": -39.5, "RPBE": -35.0, "spread": 4.5}}}, "whole formula units": {"set mainly, in r²SCAN at 300 °C, by the": "W antisite with a vacancy", "activation energy, eV": {"r²SCAN": 5.78, "PBEsol": 5.81, "RPBE": 5.23, "spread": "0.58 eV, or 10% of their mean size"}, "r²SCAN prefactor, cm²/s": 0.006, "r²SCAN activation volume, in atoms' volumes": 1.23, "log10 of D, in cm²/s": {"100 °C": {"r²SCAN": -80.4, "PBEsol": -80.7, "RPBE": -72.8, "spread": 7.9}, "300 °C": {"r²SCAN": -53.1, "PBEsol": -53.3, "RPBE": -48.2, "spread": 5.1}, "400 °C": {"r²SCAN": -45.5, "PBEsol": -45.7, "RPBE": -41.3, "spread": 4.4}}}}, "along c": {"each carrier's activation energy at its limiting saddle, eV": {"Si vacancy": {"r²SCAN": 1.68, "PBEsol": 1.67, "RPBE": 1.4}, "W vacancy": {"r²SCAN": 3.69, "PBEsol": 3.6, "RPBE": 3.21}, "Si antisite with a vacancy": {"r²SCAN": 6.63, "PBEsol": 6.29, "RPBE": 5.76}, "W antisite with a vacancy": {"r²SCAN": 3.98, "PBEsol": 4.04, "RPBE": 3.6}, "Si interstitial": {"r²SCAN": 5.84, "PBEsol": 5.65, "RPBE": 5.4}, "W interstitial": {"r²SCAN": 7.47, "PBEsol": 7.23, "RPBE": 6.8}}, "Si": {"set mainly, in r²SCAN at 300 °C, by the": "Si vacancy", "activation energy, eV": {"r²SCAN": 1.68, "PBEsol": 1.67, "RPBE": 1.4, "spread": "0.27 eV, or 17% of their mean size"}, "r²SCAN prefactor, cm²/s": 9e-05, "r²SCAN activation volume, in atoms' volumes": 0.58, "log10 of D, in cm²/s": {"100 °C": {"r²SCAN": -26.7, "PBEsol": -26.6, "RPBE": -23.0, "spread": 3.7}, "300 °C": {"r²SCAN": -18.8, "PBEsol": -18.7, "RPBE": -16.4, "spread": 2.4}, "400 °C": {"r²SCAN": -16.6, "PBEsol": -16.6, "RPBE": -14.6, "spread": 2.0}}}, "W": {"set mainly, in r²SCAN at 300 °C, by the": "W vacancy", "activation energy, eV": {"r²SCAN": 3.69, "PBEsol": 3.6, "RPBE": 3.21, "spread": "0.47 eV, or 14% of their mean size"}, "r²SCAN prefactor, cm²/s": 0.2, "r²SCAN activation volume, in atoms' volumes": 0.62, "log10 of D, in cm²/s": {"100 °C": {"r²SCAN": -50.4, "PBEsol": -49.3, "RPBE": -44.0, "spread": 6.4}, "300 °C": {"r²SCAN": -33.1, "PBEsol": -32.3, "RPBE": -28.9, "spread": 4.2}, "400 °C": {"r²SCAN": -28.2, "PBEsol": -27.6, "RPBE": -24.7, "spread": 3.5}}}, "whole formula units": {"set mainly, in r²SCAN at 300 °C, by the": "W vacancy", "activation energy, eV": {"r²SCAN": 3.69, "PBEsol": 3.6, "RPBE": 3.21, "spread": "0.47 eV, or 14% of their mean size"}, "r²SCAN prefactor, cm²/s": 0.4, "r²SCAN activation volume, in atoms' volumes": 0.62, "log10 of D, in cm²/s": {"100 °C": {"r²SCAN": -50.2, "PBEsol": -49.1, "RPBE": -43.8, "spread": 6.4}, "300 °C": {"r²SCAN": -32.8, "PBEsol": -32.1, "RPBE": -28.7, "spread": 4.1}, "400 °C": {"r²SCAN": -28.0, "PBEsol": -27.4, "RPBE": -24.5, "spread": 3.5}}}}}}, "for reference, copper, calculated alike": {"set mainly, in r²SCAN at 300 °C, by the": "Cu vacancy", "activation energy, eV": {"r²SCAN": 1.96, "PBEsol": 2.07, "RPBE": 1.68, "spread": "0.39 eV, or 20% of their mean size"}, "r²SCAN prefactor, cm²/s": 0.05, "r²SCAN activation volume, in atoms' volumes": 0.83, "log10 of D, in cm²/s": {"100 °C": {"r²SCAN": -27.8, "PBEsol": -29.3, "RPBE": -24.1, "spread": 5.2}, "300 °C": {"r²SCAN": -18.6, "PBEsol": -19.5, "RPBE": -16.1, "spread": 3.4}, "400 °C": {"r²SCAN": -16.0, "PBEsol": -16.8, "RPBE": -13.9, "spread": 2.9}}}, "doubts": ["Some of these results are doubtful; see the notes after them."], "notes_on_the_results": {"doubts": ["It leaves out the divacancy, which could be faster.", "For the Si vacancy: The potential's search left paths untried or unsettled that might be lower in the basal plane.", "For the Si antisite with a vacancy: The potential's search left paths untried or unsettled that might be lower. One of its main hops, in some method, has a prefactor that is about a hundredfold or more from our hops' median. We haven't tested whether the harmonic approximation holds there, so what it carries may be far off.", "For the W antisite with a vacancy: The potential's search left paths untried or unsettled that might be lower.", "For the W interstitial: The potential's search left paths untried or unsettled that might be lower."]}}